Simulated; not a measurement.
{"series": "Adsorption of GaEt3 on monoclinic HfO₂(-111)", "what_changes": "how the surface is ended", "about": "These values are gathered from the members' own records, and the series may have further members that aren't given here. A pair of members is compared in the methods that have both. The methods disagree on it if two put it in opposite orders, each by more than any stated margin, and it's otherwise too close to tell if one is within that margin. Signs are counted likewise. A percentage is null where the mean size is within the margin. Agreement between methods doesn't show that they're right.", "quantities": [{"quantity": "adsorption energy, in eV", "methods_and_checks": ["Plane-wave PAW DFT, with one adsorbate in a periodic slab's cell. A learned potential proposed the poses, r²SCAN+rVV10 relaxed the best, and the other functionals took its lowest structure, which they relaxed again on metals and left as it was elsewhere, so another form may be lower in them. Each value is for the lowest structure found in which the adsorbate stays whole, counted from the clean slab and the free adsorbate, and is negative for binding. A member that reacted in every start, or in effect in its lowest structure, is missing. Reactions weren't searched for and no barrier was calculated, so a member with no remark on a lower product may be only metastable too. Members can also differ in their cell, as each one's coverage shows, and unlike surfaces in their slab's thickness and in how fully they're ended."], "members": [{"member": "bare monoclinic HfO₂(-111)", "note": "0.8 per nm²; Ga bonded to the surface's O at 1.94 Å; its class is unchecked against measurements", "r²SCAN+rVV10": -1.91, "rev-vdW-DF2": -1.46, "RPBE-D3": -1.43, "HSE06-D3": -2.03, "ωB97M-V": -1.96}, {"member": "chlorinated monoclinic HfO₂(-111), with 2.3 terminal Cl and 6.9 bridging Cl per nm²", "note": "0.8 per nm²; Ga partly bonded to the surface's Cl at 2.84 Å; its class is unchecked against measurements", "r²SCAN+rVV10": -0.72, "rev-vdW-DF2": -0.63, "RPBE-D3": -0.65, "HSE06-D3": -0.87, "ωB97M-V": -0.82}, {"member": "fluorinated monoclinic HfO₂(-111), with 18.3 F per nm²", "note": "0.8 per nm²; Ga partly bonded to the surface's F at 2.33 Å; counted from a metastable form of the clean slab; its class is unchecked against measurements", "r²SCAN+rVV10": -0.78, "rev-vdW-DF2": -0.59, "RPBE-D3": -0.62, "HSE06-D3": -0.87, "ωB97M-V": -0.82}, {"member": "hydroxylated monoclinic HfO₂(-111), with 2.3 terminal OH and 2.3 bridging OH per nm²", "note": "0.8 per nm²; Ga bonded to the surface's O at 2.08 Å; its class is unchecked against measurements", "r²SCAN+rVV10": -1.61, "rev-vdW-DF2": -1.24, "RPBE-D3": -1.27, "HSE06-D3": -1.71, "ωB97M-V": -1.63}, {"member": "hydroxylated monoclinic HfO₂(-111), with 2.3 terminal OH, 2.3 bridging OH and 2.3 H₂O per nm²", "note": "0.8 per nm²; Ga bonded to the surface's O at 2.04 Å, with 1 O–H bond of the slab opened; its class is unchecked against measurements", "r²SCAN+rVV10": -1.3, "rev-vdW-DF2": -0.95, "RPBE-D3": -0.96, "HSE06-D3": -1.35, "ωB97M-V": -1.28}], "agreement": {"margin": 0.05, "all methods": {"on_each_member's_sign": {"agree": 5, "disagree": 0}, "on_each_pair's_order": {"agree": 9, "disagree": 0, "too_close_to_tell": 1}}, "rev-vdW-DF2 against r²SCAN+rVV10": {"on_each_member's_sign": {"agree": 5, "disagree": 0}, "on_each_pair's_order": {"agree": 9, "disagree": 0, "too_close_to_tell": 1}, "mean_difference": 0.29, "mean_absolute_difference_as_percent_of_the_mean_size": 22.9, "mean_absolute_difference_in_changes_between_members_as_percent_of_their_mean_size": 28.0}, "RPBE-D3 against r²SCAN+rVV10": {"on_each_member's_sign": {"agree": 5, "disagree": 0}, "on_each_pair's_order": {"agree": 9, "disagree": 0, "too_close_to_tell": 1}, "mean_difference": 0.278, "mean_absolute_difference_as_percent_of_the_mean_size": 22.0, "mean_absolute_difference_in_changes_between_members_as_percent_of_their_mean_size": 31.2}, "HSE06-D3 against r²SCAN+rVV10": {"on_each_member's_sign": {"agree": 5, "disagree": 0}, "on_each_pair's_order": {"agree": 9, "disagree": 0, "too_close_to_tell": 1}, "mean_difference": -0.102, "mean_absolute_difference_as_percent_of_the_mean_size": 8.1, "mean_absolute_difference_in_changes_between_members_as_percent_of_their_mean_size": 7.2}, "ωB97M-V against r²SCAN+rVV10": {"on_each_member's_sign": {"agree": 5, "disagree": 0}, "on_each_pair's_order": {"agree": 9, "disagree": 0, "too_close_to_tell": 1}, "mean_difference": -0.038, "mean_absolute_difference_as_percent_of_the_mean_size": 3.6, "mean_absolute_difference_in_changes_between_members_as_percent_of_their_mean_size": 8.4}}}]}